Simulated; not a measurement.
{"series": "incorporation of an adatom, as the dopant changes (crystal: Si; face: (001)-2×1; cover: none; top layers: with its top layer of Ge)", "what_changes": "the dopant", "about": "These values are gathered from the members' own records, and the series may have further members that aren't given here. A pair of members is compared in the methods that have both. The methods disagree on it if two put it in opposite orders, each by more than any stated margin, and it's otherwise too close to tell if one is within that margin. Signs are counted likewise. A percentage is null where the mean size is within the margin. Agreement between methods doesn't show that they're right.", "quantities": [{"quantity": "the incorporation energy, in eV", "methods_and_checks": ["Plane-wave PAW DFT on slabs in VASP 6.6.1, with no zero-point terms. A learned potential proposed the structures, r²SCAN+rVV10 converged them, and any other method is a single point on those. This sort of energy hasn't been checked against measurements. These checks, and any counts of repeated searches, are from calculations in our DFT code, another code. On our DFT code's structures for 81 cases, VASP's barriers and energies differed from that code's by a mean 0.016 eV in r²SCAN+rVV10 (1.4% of their mean size), by 0.009 eV or less in HSE06-D3(BJ) and RPBE (under 1%), and by 0.031 eV in rev-vdW-DF2 (3%). In the 38 quickest of 64 cases that were repeated whole, r²SCAN+rVV10's values differed by a median 0.013 eV (1%). But three of those searches ended with another path or site, and had values up to fourfold, or 1.5 eV, apart. RPBE has no dispersion term, so can put a state that dispersion binds, as it does a large adsorbed molecule, far too high. The methods' agreement is therefore also counted without it."], "members": [{"member": "Bi", "r²SCAN+rVV10": -0.24, "HSE06-D3(BJ)": -0.22, "rev-vdW-DF2": -0.29, "RPBE": -0.28}, {"member": "N", "note": "Its own record lists a doubt.", "r²SCAN+rVV10": -1.25, "HSE06-D3(BJ)": -1.23, "rev-vdW-DF2": -1.02, "RPBE": -0.97}, {"member": "Pb", "r²SCAN+rVV10": 0.35, "HSE06-D3(BJ)": 0.35, "rev-vdW-DF2": 0.33, "RPBE": 0.36}, {"member": "S", "r²SCAN+rVV10": -0.41, "HSE06-D3(BJ)": -0.36, "rev-vdW-DF2": -0.65, "RPBE": -0.52}, {"member": "Te", "note": "Its own record lists a doubt.", "r²SCAN+rVV10": -0.3, "HSE06-D3(BJ)": -0.35, "rev-vdW-DF2": -0.51, "RPBE": -0.33}], "agreement": {"margin": 0.03, "all methods but RPBE": {"on_each_member's_sign": {"agree": 5, "disagree": 0}, "on_each_pair's_order": {"agree": 9, "disagree": 0, "too_close_to_tell": 1}}, "all methods": {"on_each_member's_sign": {"agree": 5, "disagree": 0}, "on_each_pair's_order": {"agree": 9, "disagree": 0, "too_close_to_tell": 1}}, "HSE06-D3(BJ) against r²SCAN+rVV10": {"on_each_member's_sign": {"agree": 5, "disagree": 0}, "on_each_pair's_order": {"agree": 9, "disagree": 0, "too_close_to_tell": 1}, "mean_difference": 0.008, "mean_absolute_difference_as_percent_of_the_mean_size": 5.5, "mean_absolute_difference_in_changes_between_members_as_percent_of_their_mean_size": 6.5}, "rev-vdW-DF2 against r²SCAN+rVV10": {"on_each_member's_sign": {"agree": 5, "disagree": 0}, "on_each_pair's_order": {"agree": 10, "disagree": 0}, "mean_difference": -0.058, "mean_absolute_difference_as_percent_of_the_mean_size": 29.4, "mean_absolute_difference_in_changes_between_members_as_percent_of_their_mean_size": 33.5}, "RPBE against r²SCAN+rVV10": {"on_each_member's_sign": {"agree": 5, "disagree": 0}, "on_each_pair's_order": {"agree": 10, "disagree": 0}, "mean_difference": 0.022, "mean_absolute_difference_as_percent_of_the_mean_size": 18.4, "mean_absolute_difference_in_changes_between_members_as_percent_of_their_mean_size": 24.6}}}]}